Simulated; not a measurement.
{"material": "Immm K₂PtS₂(011) on Fm-3m PbS(100)", "family": "junctions of semiconductors and insulators", "design": {"substrate": "PbS", "film": "K2PtS2", "fit": 1}, "method": "One abrupt interface between two stoichiometric slabs in vacuum, at 0 K, with the film strained to the substrate. Indices are on the axes of each space group's standard setting. Each crystal was relaxed beforehand in r²SCAN+rVV10 in VASP. The learned potential PET-MAD ranked its faces and endings, and with D3 chose the arrangement, and but for magnetic metals and some other magnets set the film's thinning and inner displacements and each slab's far face, which DFT holds as they are. r²SCAN+rVV10 in our DFT code (PAW, 480 eV, dipole correction) relaxed up to 6 Å on each side of the interface, and the same atoms of each slab alone, for up to three pairs of endings. The values are those of the pair with the highest work of separation less the cost of its two cuts, which is the potential's less what the bare slabs gain in DFT. Band edges are those of the unstrained bulk crystals in HSE06, plus any spin–orbit shift, lined up by the atoms' potentials in each slab's middle, and followed to the interface along any field there. The spin–orbit shifts of PbS are HSE06's own, on that build. They're how far the whole zone's edges move, against the mean potential, when the coupling is turned on. The spin–orbit shifts of K₂PtS₂ are from r²SCAN in VASP.", "check_against_measurements": {"summary": "The valence offsets were compared with published measurements on 103 pairs, whatever face was measured, and the conduction offsets on 40, many of them derived from measured gaps. They were 0.91 and 0.93 eV off (root mean square). Half of the valence offsets were within 0.38 eV, but 19 missed by over 1 eV, and the worst by 3.9 eV. Sorted afterwards, those with a face that is said to be made neutral by a partly filled plane, or with a warning of a field, did no better than predicting no change, and those with a gap of over 6 eV were about 1.2 eV off. The work and the dipole are unchecked. About a fifth of the library was added after this comparison: most of its magnets, ordered alloys and semimetals, every crystal of over 24 atoms, and those with Pr, Nd or a noble gas.", "properties": {"valence offset": {"bar": "missed, with a mean error in a change of 0.92 eV, against a bar of 0.35 and 1.76 for predicting no change", "least_change_taken_as_resolved": "0.95 eV"}, "conduction offset": {"bar": "missed, with a mean error in a change of 0.70 eV, against a bar of 0.35 and 1.42 for predicting no change", "least_change_taken_as_resolved": "0.95 eV"}}}, "known_limit": "Our DFT code often warns that a k-mesh, which is shifted off Γ, lacks the crystal's symmetry. For 107 bulk crystals with that warning, the HSE06 gaps were within 0.1 eV of VASP's. Its effect on the slabs is untested.", "warnings": ["Nothing tests how far the two crystals would react in time, or whether this interface could be grown. Other faces, endings or oxygen contents can give very different values."], "caution": "Some of these results are doubtful; see the notes after them.", "substrate": {"formula": "PbS", "space_group": "Fm-3m", "lattice_lengths_A": [5.944, 5.944, 5.944], "face": "(100)", "cells_in_the_ending": 1, "outer_planes_before_relaxing": "PbS, PbS at 3.0 Å", "on_the_relaxed_bare_face": "each element's outermost atom lies at a depth of 0.0 Å for Pb and 0.0 Å for S", "hse06_gap_eV": 0.3, "r2scan_rvv10_gap_without_spin_orbit_coupling_eV": 0.59, "spin_orbit_coupling_included": true, "bare_ionisation_energy_eV": 4.4, "bare_electron_affinity_eV": 4.1}, "film": {"formula": "K2PtS2", "space_group": "Immm", "lattice_lengths_A": [3.61, 7.057, 9.307], "face": "(011)", "cells_in_the_ending": 1, "outer_planes_before_relaxing": "K, S at 0.5 Å, Pt at 1.7 Å, S at 3.0 Å", "on_the_relaxed_bare_face": "each element's outermost atom lies at a depth of 0.0 Å for K, 0.4 Å for S and 1.6 Å for Pt", "note": "The lattice lengths are the unstrained crystal's, and the bare levels the strained film's.", "hse06_gap_eV": 2.39, "r2scan_rvv10_gap_without_spin_orbit_coupling_eV": 1.49, "spin_orbit_coupling_included": true, "bare_ionisation_energy_eV": 3.6, "bare_electron_affinity_eV": 1.21}, "fit": "5 cells of K₂PtS₂(011) on 6 of PbS(100), with [11-1] along [001], in 106.0 Å² and 196 atoms; the film is strained by +4.1% and −3.4% in the plane and +0.1% along its normal", "values": {"valence_offset_eV": -0.29, "conduction_offset_eV": 1.8, "work_of_separation_J_per_m2": 0.41, "shortest_distance_across_A": 3.1, "interface_dipole_eV": -1.09, "alignment": "straddling (type I), with the lower conduction edge in PbS and the higher valence edge in PbS"}, "standard_errors": {}, "definitions": {"valence_offset_eV": "The film's valence edge less the substrate's.", "conduction_offset_eV": "The film's conduction edge less the substrate's.", "work_of_separation_J_per_m2": "The energy to part the interface into two relaxed slabs, with the film still strained.", "shortest_distance_across_A": "The shortest distance between an atom of the substrate and one of the film.", "interface_dipole_eV": "How far joining raises the film's levels against the substrate's, from where a common vacuum level puts them."}, "search": ["the learned potential PET-MAD, with D3's dispersion, relaxed 32 placings, and has a work of separation of 0.42 J/m² for this one", "PbS ends, before relaxing and in one cell of its face, in PbS, PbS at 3.0 Å", "K₂PtS₂ ends, before relaxing and in one cell of its face, in K, S at 0.5 Å, Pt at 1.7 Å, S at 3.0 Å"], "other_endings": [], "bonding": "shortest distance across 3.10 Å (K–S, the film's atom first); contacts within 1.17 times their covalent radii and 0.7 Å of both atoms' shortest: K–S 4.7 per nm² at 3.10–3.54 Å, K–Pb 4.7 per nm² at 3.37–3.69 Å", "structure": {"cell_A": [[4.203, 4.203, 0.0], [-12.61, 12.61, 0.0], [0.0, 0.0, 57.6]], "symbols": "Pb S Pb S Pb S Pb S Pb S Pb S Pb S Pb S Pb S Pb S Pb S Pb S Pb S Pb S Pb S Pb S Pb S Pb S Pb S Pb S Pb S Pb S Pb S Pb S Pb S Pb S Pb S Pb S Pb S Pb S Pb S Pb S Pb S Pb S Pb S Pb S Pb S Pb S Pb S Pb S Pb S Pb S Pb S Pb S Pb S Pb S Pb S Pb S K S Pt S K K S Pt S K K S Pt S K K S Pt S K K S Pt S K K S Pt S K K S Pt S K K S Pt S K K S Pt S K K S Pt S K K S Pt S K K S Pt S K K S Pt S K K S Pt S K K S Pt S K K S Pt S K K S Pt S K K S Pt S K K S Pt S K K S Pt S K", "substrate_atoms": 96, "positions_from_the_learned_potential_A": [[-6.3, 10.51, 6.9], [-8.4, 8.41, 6.95], [-8.4, 8.4, 9.72], [-6.3, 10.51, 9.68], [-6.3, 10.51, 12.83], [-8.41, 8.41, 12.83], [-8.41, 8.41, 15.81], [-6.3, 10.51, 15.81], [-6.3, 10.51, 18.78], [-8.41, 8.41, 18.78], [-8.41, 8.41, 21.75], [-6.3, 10.51, 21.75], [-6.29, 10.46, 24.8], [-4.24, 12.6, 24.84], [-4.3, 12.47, 27.92], [-6.21, 10.46, 27.64], [-10.5, 10.51, 6.9], [-8.4, 12.62, 6.95], [-8.4, 12.61, 9.72], [-10.5, 10.51, 9.68], [-10.51, 10.51, 12.83], [-8.41, 12.61, 12.83], [-8.41, 12.61, 15.81], [-10.51, 10.51, 15.81], [-10.51, 10.51, 18.78], [-8.41, 12.61, 18.78], [-8.41, 12.61, 21.75], [-10.51, 10.51, 21.75], [-6.33, 14.65, 24.8], [-8.44, 12.54, 24.83], [-8.5, 12.46, 27.52], [-6.37, 14.72, 27.57], [-2.1, 6.31, 6.9], [-4.2, 4.21, 6.95], [-4.2, 4.2, 9.72], [-2.1, 6.3, 9.68], [-2.1, 6.3, 12.83], [-4.2, 4.2, 12.83], [-4.2, 4.2, 15.81], [-2.1, 6.3, 15.81], [-2.1, 6.3, 18.78], [-4.2, 4.2, 18.78], [-4.2, 4.2, 21.75], [-2.1, 6.3, 21.75], [-2.08, 6.24, 24.79], [-0.03, 8.39, 24.82], [-0.09, 8.41, 27.49], [-2.14, 6.24, 27.6], [-6.3, 6.31, 6.9], [-4.2, 8.41, 6.95], [-4.2, 8.4, 9.72], [-6.3, 6.3, 9.68], [-6.3, 6.3, 12.83], [-4.2, 8.41, 12.83], [-4.2, 8.41, 15.81], [-6.3, 6.3, 15.81], [-2.1, 10.51, 18.78], [-4.2, 8.41, 18.78], [-4.2, 8.41, 21.75], [-2.1, 10.51, 21.75], [-6.35, 6.41, 24.78], [-4.14, 8.43, 24.87], [-4.03, 8.55, 27.69], [-6.36, 6.36, 27.6], [-10.5, 14.71, 6.9], [0.01, 0.01, 6.95], [-12.61, 12.61, 9.72], [-10.5, 14.71, 9.68], [2.1, 2.1, 12.83], [0.0, 0.0, 12.83], [0.0, 0.0, 15.81], [2.1, 2.1, 15.81], [2.1, 2.1, 18.78], [0.0, 0.0, 18.78], [0.0, 0.0, 21.75], [-10.51, 14.71, 21.75], [2.1, 2.19, 24.87], [0.05, 0.07, 24.95], [-12.34, 12.73, 27.74], [-10.37, 14.64, 27.65], [-2.1, 2.1, 6.9], [0.01, 4.21, 6.95], [0.0, 4.2, 9.72], [-2.1, 2.1, 9.68], [-2.1, 2.1, 12.83], [0.0, 4.2, 12.83], [0.0, 4.2, 15.81], [-2.1, 2.1, 15.81], [2.1, 6.3, 18.78], [0.0, 4.2, 18.78], [0.0, 4.2, 21.75], [-2.1, 2.1, 21.75], [2.13, 6.27, 24.91], [-0.0, 4.19, 24.92], [-0.26, 4.24, 27.97], [-2.18, 2.2, 27.79], [-9.38, 11.25, 50.7], [-8.01, 14.04, 50.28], [-6.43, 12.73, 49.05], [-6.48, 14.8, 47.84], [-9.27, 13.41, 47.29], [-5.87, 13.01, 45.2], [-8.65, 11.62, 44.66], [-8.69, 13.7, 43.46], [-7.06, 12.42, 42.25], [-9.85, 11.03, 41.72], [-8.07, 14.01, 39.58], [-10.85, 12.62, 39.03], [-9.21, 11.34, 37.83], [-9.26, 13.42, 36.63], [-6.16, 12.87, 36.09], [-8.62, 11.64, 34.02], [-7.21, 14.42, 33.49], [-11.52, 12.31, 32.31], [-9.85, 11.1, 31.12], [-8.52, 13.96, 30.59], [1.55, 2.0, 50.7], [2.92, 4.79, 50.28], [-8.11, 16.09, 49.05], [0.24, 1.35, 47.84], [1.66, 4.16, 47.29], [-11.75, 12.17, 45.2], [2.28, 2.37, 44.66], [2.24, 4.45, 43.46], [-8.74, 15.78, 42.25], [1.08, 1.78, 41.72], [2.86, 4.76, 39.58], [0.08, 3.37, 39.03], [1.72, 2.09, 37.83], [1.67, 4.17, 36.63], [-7.84, 16.23, 36.09], [2.27, 2.35, 34.0], [-0.57, 0.96, 33.49], [-0.61, 3.01, 32.28], [0.96, 1.72, 31.06], [2.34, 4.51, 30.57], [-0.13, 5.36, 50.7], [-2.97, 3.95, 50.28], [-1.38, 2.64, 49.05], [-1.44, 4.71, 47.84], [-0.02, 7.52, 47.29], [-0.82, 2.92, 45.2], [0.6, 5.73, 44.66], [0.56, 7.82, 43.46], [-2.01, 2.33, 42.25], [-0.6, 5.14, 41.72], [-3.02, 3.92, 39.58], [-1.6, 6.73, 39.03], [0.04, 5.45, 37.83], [-0.01, 7.53, 36.63], [-1.12, 2.78, 36.09], [0.56, 5.72, 34.01], [-2.23, 4.36, 33.47], [-2.3, 6.39, 32.17], [-0.69, 5.02, 30.98], [-3.49, 3.56, 30.7], [-1.81, 8.73, 50.7], [-4.65, 7.31, 50.28], [-3.06, 6.0, 49.05], [-3.12, 8.08, 47.84], [-5.91, 6.68, 47.29], [-2.5, 6.28, 45.2], [-1.08, 9.1, 44.66], [-5.33, 6.98, 43.46], [-3.69, 5.69, 42.25], [-2.28, 8.51, 41.72], [-4.71, 7.28, 39.58], [-3.28, 10.1, 39.03], [-1.65, 8.82, 37.83], [-5.9, 6.69, 36.63], [-2.8, 6.15, 36.09], [-1.11, 9.1, 33.97], [-3.88, 7.72, 33.38], [-3.93, 9.77, 32.15], [-2.42, 8.4, 30.89], [-5.24, 6.93, 30.56], [-7.69, 7.89, 50.7], [-6.33, 10.67, 50.28], [-4.74, 9.37, 49.05], [-4.8, 11.44, 47.84], [-7.59, 10.05, 47.29], [-4.18, 9.65, 45.2], [-6.97, 8.26, 44.66], [-7.01, 10.34, 43.46], [-5.38, 9.06, 42.25], [-3.96, 11.87, 41.72], [-6.39, 10.65, 39.58], [-9.17, 9.26, 39.03], [-7.53, 7.98, 37.83], [-7.58, 10.06, 36.63], [-4.48, 9.51, 36.09], [-6.96, 8.28, 33.98], [-5.5, 11.08, 33.43], [-5.59, 13.19, 32.25], [-4.02, 11.89, 30.97], [-6.86, 10.48, 30.67]], "relaxed_positions_A": [[-6.3, 10.51, 6.9], [-8.4, 8.41, 6.95], [-8.4, 8.4, 9.72], [-6.3, 10.51, 9.68], [-6.3, 10.51, 12.83], [-8.41, 8.41, 12.83], [-8.41, 8.41, 15.81], [-6.3, 10.51, 15.81], [-6.3, 10.51, 18.78], [-8.41, 8.41, 18.78], [-8.41, 8.41, 21.75], [-6.3, 10.51, 21.75], [-6.29, 10.46, 24.8], [-4.24, 12.6, 24.84], [-4.3, 12.47, 27.92], [-6.21, 10.46, 27.64], [-10.5, 10.51, 6.9], [-8.4, 12.62, 6.95], [-8.4, 12.61, 9.72], [-10.5, 10.51, 9.68], [-10.51, 10.51, 12.83], [-8.41, 12.61, 12.83], [-8.41, 12.61, 15.81], [-10.51, 10.51, 15.81], [-10.51, 10.51, 18.78], [-8.41, 12.61, 18.78], [-8.41, 12.61, 21.75], [-10.51, 10.51, 21.75], [-6.33, 14.65, 24.8], [-8.44, 12.54, 24.83], [-8.5, 12.46, 27.52], [-6.37, 14.72, 27.57], [-2.1, 6.31, 6.9], [-4.2, 4.21, 6.95], [-4.2, 4.2, 9.72], [-2.1, 6.3, 9.68], [-2.1, 6.3, 12.83], [-4.2, 4.2, 12.83], [-4.2, 4.2, 15.81], [-2.1, 6.3, 15.81], [-2.1, 6.3, 18.78], [-4.2, 4.2, 18.78], [-4.2, 4.2, 21.75], [-2.1, 6.3, 21.75], [-2.08, 6.24, 24.79], [-0.03, 8.39, 24.82], [-0.09, 8.41, 27.49], [-2.14, 6.24, 27.6], [-6.3, 6.31, 6.9], [-4.2, 8.41, 6.95], [-4.2, 8.4, 9.72], [-6.3, 6.3, 9.68], [-6.3, 6.3, 12.83], [-4.2, 8.41, 12.83], [-4.2, 8.41, 15.81], [-6.3, 6.3, 15.81], [-2.1, 10.51, 18.78], [-4.2, 8.41, 18.78], [-4.2, 8.41, 21.75], [-2.1, 10.51, 21.75], [-6.35, 6.41, 24.78], [-4.14, 8.43, 24.87], [-4.03, 8.55, 27.69], [-6.36, 6.36, 27.6], [-10.5, 14.71, 6.9], [0.01, 0.01, 6.95], [-12.61, 12.61, 9.72], [-10.5, 14.71, 9.68], [2.1, 2.1, 12.83], [0.0, 0.0, 12.83], [0.0, 0.0, 15.81], [2.1, 2.1, 15.81], [2.1, 2.1, 18.78], [0.0, 0.0, 18.78], [0.0, 0.0, 21.75], [-10.51, 14.71, 21.75], [2.1, 2.19, 24.87], [0.05, 0.07, 24.95], [-12.34, 12.73, 27.74], [-10.37, 14.64, 27.65], [-2.1, 2.1, 6.9], [0.01, 4.21, 6.95], [0.0, 4.2, 9.72], [-2.1, 2.1, 9.68], [-2.1, 2.1, 12.83], [0.0, 4.2, 12.83], [0.0, 4.2, 15.81], [-2.1, 2.1, 15.81], [2.1, 6.3, 18.78], [0.0, 4.2, 18.78], [0.0, 4.2, 21.75], [-2.1, 2.1, 21.75], [2.13, 6.27, 24.91], [-0.0, 4.19, 24.92], [-0.26, 4.24, 27.97], [-2.18, 2.2, 27.79], [-9.38, 11.25, 50.7], [-8.01, 14.04, 50.28], [-6.43, 12.73, 49.05], [-6.48, 14.8, 47.84], [-9.27, 13.41, 47.29], [-5.87, 13.01, 45.2], [-8.65, 11.62, 44.66], [-8.69, 13.7, 43.46], [-7.06, 12.42, 42.25], [-9.85, 11.03, 41.72], [-8.07, 14.01, 39.58], [-10.85, 12.62, 39.03], [-9.21, 11.34, 37.83], [-9.26, 13.42, 36.63], [-6.16, 12.87, 36.09], [-8.62, 11.64, 34.02], [-7.21, 14.42, 33.49], [-11.52, 12.31, 32.31], [-9.85, 11.1, 31.12], [-8.52, 13.96, 30.59], [1.55, 2.0, 50.7], [2.92, 4.79, 50.28], [-8.11, 16.09, 49.05], [0.24, 1.35, 47.84], [1.66, 4.16, 47.29], [-11.75, 12.17, 45.2], [2.28, 2.37, 44.66], [2.24, 4.45, 43.46], [-8.74, 15.78, 42.25], [1.08, 1.78, 41.72], [2.86, 4.76, 39.58], [0.08, 3.37, 39.03], [1.72, 2.09, 37.83], [1.67, 4.17, 36.63], [-7.84, 16.23, 36.09], [2.27, 2.35, 34.0], [-0.57, 0.96, 33.49], [-0.61, 3.01, 32.28], [0.96, 1.72, 31.06], [2.34, 4.51, 30.57], [-0.13, 5.36, 50.7], [-2.97, 3.95, 50.28], [-1.38, 2.64, 49.05], [-1.44, 4.71, 47.84], [-0.02, 7.52, 47.29], [-0.82, 2.92, 45.2], [0.6, 5.73, 44.66], [0.56, 7.82, 43.46], [-2.01, 2.33, 42.25], [-0.6, 5.14, 41.72], [-3.02, 3.92, 39.58], [-1.6, 6.73, 39.03], [0.04, 5.45, 37.83], [-0.01, 7.53, 36.63], [-1.12, 2.78, 36.09], [0.56, 5.72, 34.01], [-2.23, 4.36, 33.47], [-2.3, 6.39, 32.17], [-0.69, 5.02, 30.98], [-3.49, 3.56, 30.7], [-1.81, 8.73, 50.7], [-4.65, 7.31, 50.28], [-3.06, 6.0, 49.05], [-3.12, 8.08, 47.84], [-5.91, 6.68, 47.29], [-2.5, 6.28, 45.2], [-1.08, 9.1, 44.66], [-5.33, 6.98, 43.46], [-3.69, 5.69, 42.25], [-2.28, 8.51, 41.72], [-4.71, 7.28, 39.58], [-3.28, 10.1, 39.03], [-1.65, 8.82, 37.83], [-5.9, 6.69, 36.63], [-2.8, 6.15, 36.09], [-1.11, 9.1, 33.97], [-3.88, 7.72, 33.38], [-3.93, 9.77, 32.15], [-2.42, 8.4, 30.89], [-5.24, 6.93, 30.56], [-7.69, 7.89, 50.7], [-6.33, 10.67, 50.28], [-4.74, 9.37, 49.05], [-4.8, 11.44, 47.84], [-7.59, 10.05, 47.29], [-4.18, 9.65, 45.2], [-6.97, 8.26, 44.66], [-7.01, 10.34, 43.46], [-5.38, 9.06, 42.25], [-3.96, 11.87, 41.72], [-6.39, 10.65, 39.58], [-9.17, 9.26, 39.03], [-7.53, 7.98, 37.83], [-7.58, 10.06, 36.63], [-4.48, 9.51, 36.09], [-6.96, 8.28, 33.98], [-5.5, 11.08, 33.43], [-5.59, 13.19, 32.25], [-4.02, 11.89, 30.97], [-6.86, 10.48, 30.67]], "largest_force_eV_per_A": 0.079}, "notes_on_the_results": {"warnings": ["Spin–orbit coupling may close or invert PbS's gap, so its edges may be out by a few tenths of an eV.", "The comparison with measurements had no search of the whole zone, and took every spin–orbit shift from r²SCAN, so it doesn't test how the edges of PbS are found here."]}, "run_times": ["structure search with the learned potential PET-MAD and D3 (196 atoms): 188 s on 16 vCPUs (Intel Xeon).", "r²SCAN+rVV10 potentials and edges of a bulk crystal in our DFT code, 2 runs (2 to 5 atoms): 5 to 10 s each on 16 vCPUs (AMD EPYC, Intel Xeon).", "HSE06 band edges of a bulk crystal in our DFT code, 2 runs (2 to 5 atoms): 8 to 16 s each on 16 vCPUs (AMD EPYC, Intel Xeon).", "r²SCAN+rVV10 relaxation of a slab in our DFT code, 3 runs (96 to 196 atoms): 56 to 416 s each on 16 vCPUs (Intel Xeon).", "r²SCAN+rVV10 single point of a slab in our DFT code, 3 runs (96 to 196 atoms): 53 to 876 s each on 16 vCPUs (Intel Xeon).", "HSE06 band edges of PbS, at listed points and over the zone, in our DFT code (2 atoms): 9 s on 16 vCPUs (AMD EPYC).", "HSE06 band edges of PbS over the zone, without and with spin–orbit coupling, each started from r²SCAN, in our DFT code (2 atoms): 54 s on 16 vCPUs (Intel Xeon).", "HSE06 band edges of K₂PtS₂, at listed points and over the zone, in our DFT code (5 atoms): 14 s on 16 vCPUs (Intel Xeon)."]}